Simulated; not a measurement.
{"formula": "FrY3F10", "space_group": "Fm-3m", "property": "effective masses", "method": {"name": "r²SCAN without spin–orbit coupling or phonons, as the bare bands' conductivity masses, averaged over each edge's carriers at 300 K", "program": "The DFT code and BoltzTraP2 26.3.1"}, "notes": ["The distance to the next band is the least at one k-point, among the states within 0.1 eV of the edge.", "A density-of-states mass gives the effective density of states at 300 K, and can lie under the conductivity mass where a band isn't parabolic.", "Spin–orbit coupling on its heavy atoms can change the masses markedly.", "Coordinates of k are in the reciprocal axes of the conventional cell.", "The remaining notes are on the crystal's structure and ground state.", "Nearly all the compounds of Fr from which the hull is built are copies of like elements' compounds, so a missing competing phase is likelier than usual.", "The gap of a halide in r²SCAN is typically 25 to 35% too narrow, by our tests.", "With spin–orbit coupling a gap in r²SCAN is usually too narrow, so it needn't be nearer the real one than the gap without."], "caution": "Some of these results are doubtful; see the notes after them.", "structure": {"cell": {"a": 11.733}, "sites": [["Fr", "8c", 0.25, 0.25, 0.25], ["Y", "24e", 0.2598, 0, 0], ["F", "32f", 0.3924, 0.3924, 0.3924], ["F", "48h", 0, 0.1638, 0.1638]], "relaxed_in": "r²SCAN", "starting_structure": "a guess, made by putting other elements into another crystal's structure, with its cell estimated from like compounds, by learned potentials and a fit to DFT's volumes"}, "values": {"electron_mass_mₑ": 3.1, "electron_density_of_states_mass_mₑ": 2.1, "effective_density_of_conduction_states_at_300_K_per_cm3": 7.5e+19, "conduction_bottom_at": "Γ", "distance_to_the_next_conduction_band_eV": 0.44, "hole_mass_mₑ": 11, "hole_density_of_states_mass_mₑ": 27, "effective_density_of_valence_states_at_300_K_per_cm3": 3.5e+21, "valence_top_at": "near k = (0.4, 0.4, 0)", "distance_to_the_next_valence_band_eV": 0.0}, "ground_state": {"method": "r²SCAN", "program": "dft", "energy_above_hull_meV_per_atom": 0, "magnetic_order": "none"}, "notes_on_the_results": {"notes": ["HSE06 puts the valence top at W, so the holes' masses may differ from these."], "on_the_method": {"known_error": "We have no test on bands as narrow as its electrons' and holes', whose masses depend strongly on the functional, and whose real carriers often hop as small polarons."}}, "run_times": {"this_property": ["r²SCAN single point with band energies, 2 runs (28 atoms, 3×3×3 k-mesh): 28 s (bands at 1 k-point) and 32 s (bands at 10 k-points) on 4 vCPUs (Intel Xeon).", "r²SCAN single point with band energies, 4 runs (28 atoms, 3×3×3 k-mesh): from 10 s (bands at 69 k-points) to 92 s (bands at 320 k-points) on 16 vCPUs, summing to 3.8 min.", "BoltzTraP2, band interpolation and Boltzmann transport (28 atoms, 15 bands, 187 irreducible k-points): 8 s on 4 vCPUs (AMD EPYC).", "Together these used 65 vCPU-minutes."]}}